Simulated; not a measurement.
{"reaction": "RuO4 + cyclo[NHSiH2NHSiH2] → RuO3(cyclo[NSiH2NHSiH2])(OH)", "site": "cyclo[NHSiH2NHSiH2] stands for a silazane ring of two Si. The surface is silicon nitride.", "what": "Addition across Ru=O. It breaks H–N, and makes Ru–N and H–O.", "about": "In area-selective deposition, unwanted growth often starts at a few sites or flaws of the surface that should stay bare. This is one first reaction at such a site, of a precursor, a fragment of one, an inhibitor, a co-reactant or a by-product. The second reactant is a small molecule that stands for one site of a surface, and its other groups only cap the bonds that would go on into the solid. It's free in the gas, so it lacks the solid's stiffness, crowding and neighbouring sites, and a cap that bends round and binds can set a value or a trend. Each molecule is taken as a monomer, though some dimerise, as many of Al's do. The entropies and rates are those of two free molecules, so they don't give a chance of sticking to a surface. The reaction was listed by rule, so the same pair may react faster in another way, and its molecules may never have been made. A complex may be held by a cap, and needn't be the lowest. Formulas show which atoms were joined at the start, and no multiple bonds.", "method": {"program": "PySCF 2.15.1, in Gaussian basis sets with density fitting. Elements beyond Kr have scalar-relativistic core potentials, and lighter ones no relativity.", "search": "The learned potential OrbMol-v2 searched each molecule's shapes, conformers and spins. It sought the path from random guesses with the bonds half made, and by drawing the free molecules together, and followed each saddle down on both sides. Isomers of one complex are taken to interconvert freely.", "structures": "The lowest few forms of each molecule and the lowest path's saddles were relaxed in ωB97X-D3(BJ), in def2-TZVP with def2-SVP on C and H. So were that path's intermediates, and the reactants' complex and the deepest one where the potential binds them by over 34 kJ/mol, in one whole spin. That functional also gave the harmonic vibrations (by finite differences), the dipoles, the Mayer bond orders and the Hirshfeld charges, whose free atoms are spherical, spin-restricted Hartree–Fock ones.", "energies": "Single points on those structures in def2-TZVPD, with no counterpoise correction. ωB97M-V is the main method, and each molecule has the spin that is lowest in it. Open shells are unrestricted, and so is a singlet saddle, pair's complex or molecule with a partly filled d shell, where ωB97X-D3(BJ) finds that lower. Those states were tested for stability only in that functional, from which the others start. The d⁰ molecules of Cr, Ru and Os were tested too, unless a doubt says otherwise, but are taken as open shells only where all four functionals prefer that by 8 kJ/mol or more, since exact exchange favours it. Other singlet molecules are restricted and untested. r²SCAN has no exact exchange, and usually puts barriers too low. Spin–orbit coupling is left out, but for the levels of free O, OH and halogen atoms, which are from separate first-order PBE0 runs in our DFT code.", "CCSD(T)": "On restricted Hartree–Fock orbitals with a frozen core, in def2-TZVPP, plus MP2's change on going to def2-QZVPP. It isn't extrapolated to a complete basis. Transition metals' outer s and p shells, and the d shells of Ga to Br and In to I, are correlated in these valence bases with no counterpoise correction, which overbinds their saddles and complexes (by up to 26 kJ/mol, or 39%, in a few tests in MP2).", "thermal_terms": "Ideal gases at 1 bar, of rigid rotors with unscaled harmonic vibrations, each in one conformer. The entropy of modes under about 100 cm⁻¹ is damped by Grimme's formula. All the methods share these terms.", "rates": "Transition-state theory from the free reactants over each saddle, with Eckart's tunnelling. That is in series with their meeting, as hard spheres 5 Å across, and with the products' parting, by detailed balance with such a meeting (or for a single product, with its falling apart at kT/h). They're forward rates, in the limit of high pressure, with any complex in a steady state. An error of 10 kJ/mol changes one eightfold at 300 °C. The shared entropies' error can be tenfold too, and isn't in the spread."}, "known_errors": ["Against measurements on small molecules, ωB97M-V missed three of our five marks. Its reaction enthalpies are off by 7 kJ/mol on average (8%) in 27 cases with no transition metal, which passed, and by 20 (24%) in 14 with one, which missed. Its 16 rates of abstraction are off threefold on average, which passed. Its 12 other rates are off twentyfold, and their changes between like cases by 106%, which missed. The worst are its only two of transition metals: Ti(NMe2)4 with NH3 is ten million times too slow, for no known reason, and Fe(CO)4 with H2, which changes spin, 20,000 times too fast. Its 20 activation energies are off by 7 kJ/mol (42%), which missed. In that order CCSD(T), which lacks that Ti case, is off by 6%, 16%, elevenfold, eightfold and 21%. Four more cases have no calculated rate. Nearly all the rates are of silanes and germanes, and none is of Mo, W, Ru, Rh or Ir, nor of an exchange between centres, a silylation, an addition to an oxo or a transfer of O.", "In 47 random cases with a rate, most of them small, a separate search from other random starts gave one over ten times higher in 1 (2%), by 300,000 times, and over ten times lower in 2.", "DFT refines only the potential's lowest saddle for a stage, unless that fails. ", "No site's model was checked against a measurement on a surface. So a small difference between two sites may be chance."], "molecules": {"RuO4": {"spin": "singlet", "charges_e": ["Ru +1.07"], "dipole_D": 0.0, "symmetry_number": 12}, "cyclo[NHSiH2NHSiH2]": {"spin": "singlet", "reacting_bonds": ["H–N 1.00 Å, order 0.96"], "dipole_D": 0.0, "symmetry_number": 4}, "RuO3(cyclo[NSiH2NHSiH2])(OH)": {"spin": "singlet", "reacting_bonds": ["Ru–N 1.96 Å, order 0.94", "H–O 0.97 Å, order 0.93"], "charges_e": ["Ru +1.02"], "dipole_D": 3.04, "symmetry_number": 1}}, "the_parted_bond_in_the_product": "H–N 3.29 Å, order 0.00", "reaction_enthalpy_at_298_K_kJ_mol": {"ωB97M-V": 101.7, "PW6B95-D3(BJ)": 92.2, "PBE0-D3(BJ)": 92.0, "r²SCAN-D4": 85.8, "CCSD(T)": 89.0, "range": "15.9 kJ/mol, 17% of their mean size", "signs": "agree"}, "of_which_zero_point_kJ_mol": 7.1, "reaction_entropy_at_298_K_J_mol_K": -158.8, "ωB97M-V_reaction_free_energy_at_1_bar_kJ_mol": {"100 °C": 161.5, "200 °C": 178.1, "300 °C": 194.5, "400 °C": 210.8}, "paths": [{"whole_spin": "singlet", "tries": 128, "path": "The lowest found. A lower one may exist.", "stages": [{"saddle_between": "the reactants' complex and the product, by descents on the potential, whose saddle is like this one", "imaginary_mode_cm-1": "1458i", "enthalpy_over_the_free_reactants_at_298_K_kJ_mol": {"ωB97M-V": 138.4, "PW6B95-D3(BJ)": 131.3, "PBE0-D3(BJ)": 122.4, "r²SCAN-D4": 110.9, "range": "27.5 kJ/mol, 22% of their mean size", "signs": "agree"}, "of_which_zero_point_kJ_mol": -10.0, "entropy_at_298_K_J_mol_K": -152.2, "parting": ["H–N 1.33 Å, order 0.36"], "forming": ["Ru–N 2.19 Å, order 0.61", "H–O 1.17 Å, order 0.57"], "charge_on_the_first_reactants_atoms_e": 0.01, "spin_on_them": -0.14, "structure_Å": "Ru 0.00 0.00 0.00; O -0.90 -0.01 1.44; O -0.90 0.92 -1.06; O 1.45 0.69 0.42; O -0.14 -1.80 -0.07; N 1.04 -0.77 -1.77; H 0.49 -1.75 -1.05; Si 2.76 -0.66 -2.12; H 3.50 -1.90 -1.78; H 3.46 0.49 -1.50; N 2.35 -0.47 -3.79; H 2.89 -0.40 -4.63; Si 0.65 -0.44 -3.46; H -0.15 -1.52 -4.09; H -0.03 0.85 -3.70"}]}], "rates": {"°C": [100, 200, 300, 400], "log10_rate_constant_cm3_per_molecule_and_s": {"ωB97M-V": [-33.2, -29.2, -26.5, -24.6], "PW6B95-D3(BJ)": [-32.2, -28.4, -25.9, -24.1], "PBE0-D3(BJ)": [-31.0, -27.4, -25.1, -23.4], "r²SCAN-D4": [-29.4, -26.2, -24.0, -22.5], "range": [3.8, 3.0, 2.5, 2.1]}, "ωB97M-V_log10_chance_per_collision": [-23.6, -19.7, -17.1, -15.2], "ωB97M-V_limited_at_300_°C_by": "a saddle", "ωB97M-V_tunnelling_factor_at_the_highest_saddle": [4.4, 2.4, 1.8, 1.5]}, "doubts": ["Some of these results are doubtful; see the notes after them."], "notes_on_the_results": {"doubts": ["cyclo[NHSiH2NHSiH2] has an imaginary mode, of 164i cm⁻¹, which is counted as real. A lower structure may lie near.", "In ωB97X-D3(BJ) RuO3(cyclo[NSiH2NHSiH2])(OH) has a singlet form at least 231 kJ/mol lower, in which one N–Si bond has parted and a new N–O bond has formed and a new Si–O bond has formed, so it may not last.", "The singlet saddle mixes spins (⟨S²⟩ is 0.40 in ωB97M-V, for 0), so one determinant describes it poorly, and nothing was projected out."]}, "run_times": ["search over shapes, conformers and spins, with the learned potential OrbMol-v2, 3 runs (5 to 15 atoms): 20 to 113 s each on 4 vCPUs (AMD EPYC, Intel Xeon).", "ωB97X-D3(BJ) relaxations and vibrations, and single points in four functionals, in PySCF, 3 runs (5 to 10 atoms): 175 to 1,691 s each on 8 vCPUs (AMD EPYC).", "ωB97X-D3(BJ) relaxations and vibrations, and single points in four functionals, in PySCF, 2 runs (15 atoms): 1,130 to 1,438 s each on 16 vCPUs (AMD EPYC).", "search for a reaction's path, with the learned potential OrbMol-v2, 2 runs (15 atoms): 388 to 438 s each on 16 vCPUs (AMD EPYC).", "ωB97X-D3(BJ) saddle search and vibrations, and single points in four functionals, in PySCF (15 atoms): 2,033 s on 16 vCPUs (AMD EPYC).", "CCSD(T) in a triple-zeta basis, and MP2 in that and a quadruple-zeta one, in PySCF, 2 runs (5 to 10 atoms): 264 to 329 s each on 8 vCPUs (AMD EPYC).", "CCSD(T) in a triple-zeta basis, and MP2 in that and a quadruple-zeta one, in PySCF (15 atoms): 5,826 s on 32 vCPUs (Intel Xeon)."]}